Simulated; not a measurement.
{"property": "segregation of a dopant, solute or vacancy to a planar fault", "host": "Au", "host_structure": "fcc", "fault": "top of the slip by 1/6[1 1 -2] on (1 1 1)", "guest": "In on a site of Au", "series": ["Guests on sites of Au at the top of the slip by 1/6[1 1 -2] on (1 1 1) in fcc Au"], "definition": "A segregation energy is that of the cell with the guest at a site, less that with it at the reference, 10.8 Å from the fault's middle. A negative one means that the fault binds the guest. The crystal has slipped by 0.55 of the vector, where its energy is highest, so a negative one lowers the barrier to slip.", "method": "r²SCAN, with plane waves and PAW, in a fixed periodic cell of 108 sites, in which the faults lie 22 Å apart and the guest 10.1 Å from its images. The learned potential PET-MAD, which knows no charge, relaxed 15 starts, with the guest or its neighbours pushed off each site. r²SCAN relaxed every atom, from each ideal site, keeping each start's symmetry, with each atomic plane's centre held sideways. The plane waves faded out smoothly about a cutoff of 420 eV, with Gaussian smearing of 0.2 eV, and energies are taken to zero width. It was relaxed on 4×4×1 k-points, and its energy is on 6×6×2. The DFT code's search for lower electronic states ran on each final structure, on the coarser mesh, and included magnetic ones. PBEsol and RPBE repeated the main sites as single points on r²SCAN's structures, at 330 and 330 eV. The structures were scaled by 0.990 for PBEsol and 1.018 for RPBE, which brings the pure host to that functional's own volume. There is no spin–orbit coupling, and no vibration or temperature. Neighbours are listed out to 3.56 Å, or to 1.22 times the nearest one's distance if that is more.", "known_errors": "These segregation energies haven't been checked against measurements. Wider or longer cells, or denser k-meshes, moved the energies of ten substitutional solutes in nonmagnetic elemental metals by 0.005 eV (5%) on average, and at most by 0.02. Larger cells weren't tried in compounds. A search with three times the starts and no symmetry changed one of 13 cases drawn at random, none of them an interstitial, by over 0.01 eV. That was Ni in TiN, by 0.06, which can leave its site in several directions. A metal's expansion is an estimate, corrected by the finer mesh's stress and a guessed stiffness, and can differ by 0.05 Å from its relaxed structure's.", "segregation_energy_on_the_site_nearest_the_fault's_middle_eV": {"r2SCAN": -0.053, "PBEsol": -0.076, "RPBE": -0.052}, "agreement": "The methods agree on the sign. They span 0.024, or 40% of their mean size.", "sites": [{"height_ang": -1.23, "segregation_energy_eV": {"r2SCAN": -0.053, "PBEsol": -0.076, "RPBE": -0.052}, "r2SCAN": {"without_the_guest": {"neighbours_ang": "2 Au at 2.857, 6 Au at 2.916, 3 Au at 2.924, 1 Au at 3.462", "bader_charge_e": 0.0}, "neighbours_ang": "2 Au at 2.861, 2 Au at 2.918, 2 Au at 2.924, 3 Au at 2.933, 2 Au at 2.947, 1 Au at 3.467", "move_off_the_site_ang": 0.01, "bader_charge_e": 0.96, "segregation_on_the_coarser_mesh_eV": -0.061}}, {"height_ang": -3.62, "segregation_energy_eV": {"r2SCAN": -0.023, "PBEsol": -0.039, "RPBE": -0.021}, "r2SCAN": {"without_the_guest": {"neighbours_ang": "9 Au at 2.916, 3 Au at 2.924", "bader_charge_e": 0.0}, "neighbours_ang": "4 Au at 2.921, 2 Au at 2.926, 3 Au at 2.932, 3 Au at 2.939", "move_off_the_site_ang": 0.01, "bader_charge_e": 0.98, "segregation_on_the_coarser_mesh_eV": -0.032}}, {"height_ang": -6.0, "segregation_energy_eV": {"r2SCAN": -0.001}, "r2SCAN": {"without_the_guest": {"neighbours_ang": "12 Au at 2.916", "bader_charge_e": 0.0}, "neighbours_ang": "6 Au at 2.923, 6 Au at 2.931", "move_off_the_site_ang": 0.0, "bader_charge_e": 0.98, "segregation_on_the_coarser_mesh_eV": -0.003}}, {"height_ang": -8.38, "segregation_energy_eV": {"r2SCAN": 0.002}, "r2SCAN": {"without_the_guest": {"neighbours_ang": "12 Au at 2.916", "bader_charge_e": 0.0}, "neighbours_ang": "6 Au at 2.923, 6 Au at 2.931", "move_off_the_site_ang": 0.0, "bader_charge_e": 0.98, "segregation_on_the_coarser_mesh_eV": 0.007}}, {"height_ang": -10.76, "role": "the reference", "stands_at_eV": 0.0, "r2SCAN": {"without_the_guest": {"neighbours_ang": "12 Au at 2.917", "bader_charge_e": 0.0}, "neighbours_ang": "6 Au at 2.922, 6 Au at 2.931", "move_off_the_site_ang": 0.0, "bader_charge_e": 0.98}}], "change_in_the_fault's_energy_for_each_percent_of_those_sites_mJ_per_m2": {"about": "It's an estimate for dilute guests spread at random, with no segregation. One part sums the energies on the 6 atomic planes of Au nearest the fault, and is uncertain by about 0.7, from the reference alone. The other is from the fault's own stress, as each per cent changes the lattice by +0.059%, taken as alike along all axes.", "r2SCAN": -1.9, "its_parts": {"from_the_sites": -3.4, "from_the_lattice": 1.5}}, "relaxation_volume_at_the_reference_from_the_cell's_pressure_r2SCAN_ang3": 3.1, "clean_fault_r2SCAN": {"energy_mJ_per_m2": 76.1, "expansion_along_the_normal_ang": 0.09, "volume_for_each_site_ang3": 17.62}, "perfect_crystal_r2SCAN": {"space_group": "Fm-3m (225)", "unstrained_cell_to_which_the_indices_refer": {"a_ang": 4.124, "b_ang": 4.124, "c_ang": 4.124, "alpha": 90.0, "beta": 90.0, "gamma": 90.0}, "bulk_modulus_at_fixed_shape_and_sites_GPa": 154}, "structures_r2SCAN": {"about": "The atoms are those nearest the guest, in Å from it, with z along the fault's normal.", "cell_ang": [[8.749, -5.051, 0.0], [0.0, 10.103, 0.0], [0.802, 0.463, 21.524]], "at_a_height_of_-1.23_ang": ["In 0.000 0.000 0.000", "Au 0.812 -1.219 2.457", "Au -0.649 1.313 2.457", "Au 1.469 -2.521 -0.007", "Au -1.449 2.533 -0.007", "Au -1.462 -2.532 -0.011", "Au -2.924 0.000 -0.011", "Au -1.455 -0.840 -2.402", "Au 1.472 2.537 -0.013", "Au 2.933 0.007 -0.013", "Au 1.471 -0.839 -2.411", "Au 0.009 1.694 -2.411", "Au -2.117 -1.222 2.459", "Au 2.274 1.313 2.458", "Au 0.006 -3.365 -2.408", "Au -2.911 1.688 -2.408", "Au 2.926 1.689 -2.410", "Au -0.652 -3.745 2.450", "Au -3.569 1.307 2.450", "Au 3.731 -1.218 2.452", "Au 0.811 3.840 2.452", "Au -0.650 -0.375 4.845", "Au 2.267 -3.744 2.451", "Au -2.109 3.835 2.451", "Au 0.009 -5.045 -0.008", "Au -4.364 2.530 -0.008", "Au -4.370 -2.523 -0.012", "Au -4.375 -0.841 -2.409", "Au -2.916 -3.369 -2.409", "Au 2.926 -3.365 -2.405"], "at_the_reference": ["In 0.000 0.000 0.000", "Au 1.461 2.531 0.000", "Au 2.922 0.000 0.000", "Au -1.461 -2.531 0.000", "Au -2.922 0.000 0.000", "Au 1.461 -2.531 0.000", "Au -1.461 2.531 0.000", "Au 1.463 0.844 2.395", "Au -1.463 -0.844 -2.395", "Au 0.000 -1.689 2.395", "Au 1.463 -0.845 -2.395", "Au -1.463 0.845 2.395", "Au 0.000 1.689 -2.395", "Au 2.919 1.685 -2.393", "Au -2.919 -1.685 2.393", "Au 0.000 -3.371 -2.393", "Au 2.919 -1.685 2.393", "Au -2.919 1.685 -2.393", "Au 0.000 3.371 2.393", "Au -4.375 -2.526 0.000", "Au 0.000 -5.051 0.000", "Au -4.375 2.526 0.000", "Au 2.920 3.369 2.389", "Au -4.378 -0.844 -2.389", "Au 4.378 0.844 2.389", "Au -2.920 -3.369 -2.389", "Au 1.458 -4.213 2.389", "Au 2.920 -3.369 -2.389", "Au -2.920 3.369 2.389", "Au -1.458 4.213 -2.389"]}, "run_times": ["r²SCAN relaxation of the perfect crystal, in the DFT code (1 atoms): 12 s on 8 vCPUs (AMD EPYC).", "r²SCAN single points of the perfect crystal, in the DFT code (9 atoms): 137 s on 8 vCPUs (AMD EPYC).", "r²SCAN relaxations and single points along a slip, in the DFT code, 2 runs (9 atoms): 99 to 1,285 s each on 16 vCPUs (AMD EPYC).", "a search of a guest's sites and forms on the learned potential PET-MAD (108 atoms): 30 s on 16 vCPUs (Intel Xeon).", "r²SCAN runs of the wide cell without a guest, in the DFT code, 2 runs (108 atoms): 147 to 742 s each on 16 vCPUs (AMD EPYC, AMD EPYC 9755).", "r²SCAN relaxation and single point of a guest at one site, in the DFT code, 5 runs (108 atoms): 1,274 to 1,960 s each on 16 vCPUs (AMD EPYC, AMD EPYC 9755, Intel Xeon).", "PBEsol search for the perfect crystal's volume, in the DFT code (1 atoms): 5 s on 8 vCPUs (AMD EPYC).", "PBEsol single points on r²SCAN's structures, in the DFT code, 3 runs (108 atoms): 468 to 675 s each on 16 vCPUs (Intel Xeon 6975P-C).", "RPBE search for the perfect crystal's volume, in the DFT code (1 atoms): 5 s on 8 vCPUs (AMD EPYC).", "RPBE single points on r²SCAN's structures, in the DFT code, 3 runs (108 atoms): 545 to 705 s each on 16 vCPUs (AMD EPYC 9755, Intel Xeon 6975P-C)."]}